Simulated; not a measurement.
{"series": "The 180° wall on (110), with the tetragonal pattern reversed and the polar layers in register, moving so that the threefold oxygens pass through the cations' plane, into the next tetrahedron along c, with Zr in place of a cation, neutral, at (0, 0, 0) of the non-polar parent's cell, in a supercell of 216 sites", "what_changes": "the crystal", "about": "These values are gathered from the members' own records, and the series may have further members that aren't given here. A pair of members is compared in the methods that have both. The methods disagree on it if two put it in opposite orders, each by more than any stated margin, and it's otherwise too close to tell if one is within that margin. Signs are counted likewise. A percentage is null where the mean size is within the margin. Agreement between methods doesn't show that they're right.", "quantities": [{"quantity": "the defect's binding energy to the wall, in eV", "methods_and_checks": ["Plane-wave PAW DFT at 0 K in the DFT code. The structures are r²SCAN+rVV10's, and the other methods are single points on those, scaled to their own lattices. No measured binding energy was found. In cells of 1.5 to 2.25 times the area, those of 54 cases in wurtzites changed on average by 7% of their mean size (one more took another form), three in PbTiO₃ by 27% and nine in HfO₂ by 23%."], "members": [{"member": "HfO₂", "note": "The clean barrier in this cell is 20% above that of the same wall in its narrowest cell, for equal areas.", "r²SCAN+rVV10": 0.001, "r²SCAN": 0.0, "PBEsol": 0.0, "LDA": 0.001, "HSE06": -0.002}, {"member": "Hf₀.₅Zr₀.₅O₂ (ordered, in planes that alternate along c)", "note": "The clean barrier in this cell is 20% above that of the same wall in its narrowest cell, for equal areas.", "r²SCAN+rVV10": 0.001, "r²SCAN": 0.001, "PBEsol": 0.0, "LDA": 0.001, "HSE06": -0.001}], "agreement": {"margin": 0.02, "all methods": {"on_each_member's_sign": {"agree": 0, "disagree": 0, "too_close_to_tell": 2}, "on_each_pair's_order": {"agree": 0, "disagree": 0, "too_close_to_tell": 1}}, "r²SCAN against r²SCAN+rVV10": {"on_each_member's_sign": {"agree": 0, "disagree": 0, "too_close_to_tell": 2}, "on_each_pair's_order": {"agree": 0, "disagree": 0, "too_close_to_tell": 1}, "mean_difference": -0.0005, "mean_absolute_difference_as_percent_of_the_mean_size": null, "mean_absolute_difference_in_changes_between_members_as_percent_of_their_mean_size": null}, "PBEsol against r²SCAN+rVV10": {"on_each_member's_sign": {"agree": 0, "disagree": 0, "too_close_to_tell": 2}, "on_each_pair's_order": {"agree": 0, "disagree": 0, "too_close_to_tell": 1}, "mean_difference": -0.001, "mean_absolute_difference_as_percent_of_the_mean_size": null, "mean_absolute_difference_in_changes_between_members_as_percent_of_their_mean_size": null}, "LDA against r²SCAN+rVV10": {"on_each_member's_sign": {"agree": 0, "disagree": 0, "too_close_to_tell": 2}, "on_each_pair's_order": {"agree": 0, "disagree": 0, "too_close_to_tell": 1}, "mean_difference": 0.0, "mean_absolute_difference_as_percent_of_the_mean_size": null, "mean_absolute_difference_in_changes_between_members_as_percent_of_their_mean_size": null}, "HSE06 against r²SCAN+rVV10": {"on_each_member's_sign": {"agree": 0, "disagree": 0, "too_close_to_tell": 2}, "on_each_pair's_order": {"agree": 0, "disagree": 0, "too_close_to_tell": 1}, "mean_difference": -0.0025, "mean_absolute_difference_as_percent_of_the_mean_size": null, "mean_absolute_difference_in_changes_between_members_as_percent_of_their_mean_size": null}}}, {"quantity": "the barrier of the step through the defect, as the mean of its two directions, less the clean wall's, in eV", "methods_and_checks": ["Plane-wave PAW DFT at 0 K in the DFT code. The structures are r²SCAN+rVV10's, and the other methods are single points on those, scaled to their own lattices. These barriers are for a periodic cell, and none has been checked against a measurement. In AlN eight defects' effects on one changed by 100% of their mean size, on average, in a cell of twice the area."], "members": [{"member": "HfO₂", "note": "The clean barrier in this cell is 20% above that of the same wall in its narrowest cell, for equal areas.", "r²SCAN+rVV10": -0.022, "r²SCAN": -0.02, "PBEsol": -0.017, "LDA": -0.019, "HSE06": -0.016}, {"member": "Hf₀.₅Zr₀.₅O₂ (ordered, in planes that alternate along c)", "note": "The clean barrier in this cell is 20% above that of the same wall in its narrowest cell, for equal areas.", "r²SCAN+rVV10": -0.043, "r²SCAN": -0.034, "PBEsol": -0.039, "LDA": -0.046, "HSE06": -0.029}], "agreement": {"margin": 0.02, "all methods": {"on_each_member's_sign": {"agree": 1, "disagree": 0, "too_close_to_tell": 1}, "on_each_pair's_order": {"agree": 0, "disagree": 0, "too_close_to_tell": 1}}, "r²SCAN against r²SCAN+rVV10": {"on_each_member's_sign": {"agree": 1, "disagree": 0, "too_close_to_tell": 1}, "on_each_pair's_order": {"agree": 0, "disagree": 0, "too_close_to_tell": 1}, "mean_difference": 0.0055, "mean_absolute_difference_as_percent_of_the_mean_size": 16.9, "mean_absolute_difference_in_changes_between_members_as_percent_of_their_mean_size": 33.3}, "PBEsol against r²SCAN+rVV10": {"on_each_member's_sign": {"agree": 1, "disagree": 0, "too_close_to_tell": 1}, "on_each_pair's_order": {"agree": 1, "disagree": 0}, "mean_difference": 0.0045, "mean_absolute_difference_as_percent_of_the_mean_size": 13.8, "mean_absolute_difference_in_changes_between_members_as_percent_of_their_mean_size": 4.8}, "LDA against r²SCAN+rVV10": {"on_each_member's_sign": {"agree": 1, "disagree": 0, "too_close_to_tell": 1}, "on_each_pair's_order": {"agree": 1, "disagree": 0}, "mean_difference": 0.0, "mean_absolute_difference_as_percent_of_the_mean_size": 9.2, "mean_absolute_difference_in_changes_between_members_as_percent_of_their_mean_size": 28.6}, "HSE06 against r²SCAN+rVV10": {"on_each_member's_sign": {"agree": 1, "disagree": 0, "too_close_to_tell": 1}, "on_each_pair's_order": {"agree": 0, "disagree": 0, "too_close_to_tell": 1}, "mean_difference": 0.01, "mean_absolute_difference_as_percent_of_the_mean_size": 30.8, "mean_absolute_difference_in_changes_between_members_as_percent_of_their_mean_size": 38.1}}}, {"quantity": "the highest climb to pass the defect, in the harder direction, less the clean wall's barrier, in eV", "methods_and_checks": ["Plane-wave PAW DFT at 0 K in the DFT code. The structures are r²SCAN+rVV10's, and the other methods are single points on those, scaled to their own lattices. These barriers are for a periodic cell, and none has been checked against a measurement. In AlN eight defects' effects on one changed by 100% of their mean size, on average, in a cell of twice the area."], "members": [{"member": "HfO₂", "note": "The clean barrier in this cell is 20% above that of the same wall in its narrowest cell, for equal areas.", "r²SCAN+rVV10": 0.004, "r²SCAN": 0.004, "PBEsol": 0.003, "LDA": 0.004, "HSE06": 0.004}, {"member": "Hf₀.₅Zr₀.₅O₂ (ordered, in planes that alternate along c)", "note": "The clean barrier in this cell is 20% above that of the same wall in its narrowest cell, for equal areas.", "r²SCAN+rVV10": 0.002, "r²SCAN": 0.001, "PBEsol": 0.002, "LDA": 0.002, "HSE06": 0.002}], "agreement": {"margin": 0.02, "all methods": {"on_each_member's_sign": {"agree": 0, "disagree": 0, "too_close_to_tell": 2}, "on_each_pair's_order": {"agree": 0, "disagree": 0, "too_close_to_tell": 1}}, "r²SCAN against r²SCAN+rVV10": {"on_each_member's_sign": {"agree": 0, "disagree": 0, "too_close_to_tell": 2}, "on_each_pair's_order": {"agree": 0, "disagree": 0, "too_close_to_tell": 1}, "mean_difference": -0.0005, "mean_absolute_difference_as_percent_of_the_mean_size": null, "mean_absolute_difference_in_changes_between_members_as_percent_of_their_mean_size": null}, "PBEsol against r²SCAN+rVV10": {"on_each_member's_sign": {"agree": 0, "disagree": 0, "too_close_to_tell": 2}, "on_each_pair's_order": {"agree": 0, "disagree": 0, "too_close_to_tell": 1}, "mean_difference": -0.0005, "mean_absolute_difference_as_percent_of_the_mean_size": null, "mean_absolute_difference_in_changes_between_members_as_percent_of_their_mean_size": null}, "LDA against r²SCAN+rVV10": {"on_each_member's_sign": {"agree": 0, "disagree": 0, "too_close_to_tell": 2}, "on_each_pair's_order": {"agree": 0, "disagree": 0, "too_close_to_tell": 1}, "mean_difference": 0.0, "mean_absolute_difference_as_percent_of_the_mean_size": null, "mean_absolute_difference_in_changes_between_members_as_percent_of_their_mean_size": null}, "HSE06 against r²SCAN+rVV10": {"on_each_member's_sign": {"agree": 0, "disagree": 0, "too_close_to_tell": 2}, "on_each_pair's_order": {"agree": 0, "disagree": 0, "too_close_to_tell": 1}, "mean_difference": 0.0, "mean_absolute_difference_as_percent_of_the_mean_size": null, "mean_absolute_difference_in_changes_between_members_as_percent_of_their_mean_size": null}}}]}